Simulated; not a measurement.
{"material": "I-4 Ni₃P(110) on R3m GeTe(11-20)", "family": "metals on semiconductors and insulators", "design": {"substrate": "GeTe", "film": "Ni3P", "fit": 1}, "method": "One abrupt interface between two stoichiometric slabs in vacuum, at 0 K, with the film strained to the substrate. Indices are on the axes of each space group's standard setting. Each crystal was relaxed beforehand in r²SCAN+rVV10 in VASP. The learned potential PET-MAD ranked its faces and endings, and with D3 chose the arrangement, and but for magnetic metals and some other magnets set the film's thinning and inner displacements and each slab's far face, which DFT holds as they are. r²SCAN+rVV10 in our DFT code (PAW, 480 eV, dipole correction) relaxed up to 6 Å on each side of the interface, and the same atoms of each slab alone, for up to three pairs of endings. The values are those of the pair with the highest work of separation less the cost of its two cuts, which is the potential's less what the bare slabs gain in DFT. Band edges are those of the unstrained bulk crystals in HSE06, plus any spin–orbit shift, lined up by the atoms' potentials in each slab's middle, and followed to the interface along any field there. The spin–orbit shifts of GeTe are HSE06's own, on that build. They're how far the whole zone's edges move, against the mean potential, when the coupling is turned on.", "check_against_measurements": {"summary": "The barriers were compared with published measurements on 249 pairs, whatever face was measured and with a pair's two barriers related by its measured gap, and were 0.45 eV off for electrons and 0.53 for holes (root mean square), with the largest misses on wide gaps. Their differences between two substrates under one metal beat predicting none, though for electrons only narrowly without the gaps of over 5 eV, but those between two metals on one substrate didn't: they were 0.44 eV off against 0.38, though 70% of those measured at 0.2 eV or more had the right sign. The works were compared with those of 62 pairs, mostly from liquid drops on ceramics or glass and then raised by 28% (the median by which the solid metals' calculated surface energies exceed their liquids' measured surface tensions), and were 0.76 J/m² too high on average, most of all on nitrides, SiC and diamond, and their differences were worse than predicting none (1.04 against 0.54 J/m²). The dipole is unchecked. Where two metals' barriers were calculated to differ by 0.65 eV or more, the measured difference was typically a third of that, so a ranking of metals is the calculation's, and may not hold in real contacts. The 25 electron barriers that were calculated at 0.6 eV or less, with 1.5 eV or more for holes, were 0.5 eV too low on average. About a fifth of the library was added after this comparison: most of its magnets, ordered alloys and semimetals, every crystal of over 24 atoms, and those with Pr, Nd or a noble gas. Eleven electron barriers with those metals, seven of them Cr's, were then 0.77 eV off, or 0.43 without Cr on BN, which was 2.2 eV too low. Three more were stopped unfinished.", "properties": {"electron barrier": {"bar": "missed, with an error in a change of substrate of 0.63 eV, against a bar of 0.40 and 1.31 for predicting no change", "least_change_taken_as_resolved": "0.65 eV"}, "hole barrier": {"bar": "missed, with an error in a change of substrate of 0.80 eV, against a bar of 0.40 and 1.71 for predicting no change", "least_change_taken_as_resolved": "0.8 eV"}}, "failed": {"a barrier's change between two metals on one substrate": "an error of 0.44 eV, against a bar of 0.40 and 0.38 for predicting no change", "work of separation": "an error in a change of 1.04 J/m², against a bar of 0.45 and 0.54 for predicting no change"}}, "known_limit": "Against measurements of liquid metals on crystals with a gap, this method's works of separation did worse than predicting no change. They are those of ideal, clean faces, and can be many times the measured ones, above all on diamond, SiC and nitrides. Our DFT code often warns that a k-mesh, which is shifted off Γ, lacks the crystal's symmetry. For 107 bulk crystals with that warning, the HSE06 gaps were within 0.1 eV of VASP's. Its effect on the slabs is untested.", "warnings": ["Nothing tests how far the two crystals would react in time, or whether this interface could be grown. Other faces, endings or oxygen contents can give very different values."], "caution": "Some of these results are doubtful; see the notes after them.", "substrate": {"formula": "GeTe", "space_group": "R3m", "lattice_lengths_A": [4.177, 4.177, 10.751], "face": "(11-20)", "cells_in_the_ending": 1, "outer_planes_before_relaxing": "GeTe, GeTe at 2.1 Å", "on_the_relaxed_bare_face": "each element's outermost atom lies at a depth of 0.0 Å for Te and 0.2 Å for Ge", "hse06_gap_eV": 0.6, "r2scan_rvv10_gap_without_spin_orbit_coupling_eV": 0.55, "spin_orbit_coupling_included": true, "bare_ionisation_energy_eV": 4.68, "bare_electron_affinity_eV": 4.08}, "film": {"formula": "Ni3P", "space_group": "I-4", "lattice_lengths_A": [8.844, 8.844, 4.317], "face": "(110)", "cells_in_the_ending": 1, "outer_planes_before_relaxing": "Ni₂, NiP at 0.4 Å, P at 1.0 Å, Ni at 1.3 Å", "on_the_relaxed_bare_face": "each element's outermost atom lies at a depth of 0.0 Å for Ni and 0.1 Å for P", "note": "The lattice lengths are the unstrained crystal's, and the bare levels the strained film's.", "bare_work_function_eV": 4.87}, "fit": "2 cells of Ni₃P(110) on 2 of GeTe(11-20), with [001] along [1-10-1], in 51.9 Å² and 108 atoms; the film is strained by +1.1% and −5.0% in the plane and +2.2% along its normal", "values": {"electron_barrier_eV": 0.77, "hole_barrier_eV": -0.17, "work_of_separation_J_per_m2": 1.45, "shortest_distance_across_A": 2.28, "interface_dipole_eV": 0.03}, "standard_errors": {"electron_barrier_eV": 0.2, "hole_barrier_eV": 0.2, "interface_dipole_eV": 0.2}, "definitions": {"electron_barrier_eV": "The substrate's conduction edge less the Fermi level.", "hole_barrier_eV": "The Fermi level less the substrate's valence edge.", "work_of_separation_J_per_m2": "The energy to part the interface into two relaxed slabs, with the film still strained.", "shortest_distance_across_A": "The shortest distance between an atom of the substrate and one of the film.", "interface_dipole_eV": "How far joining raises the film's levels against the substrate's, from where a common vacuum level puts them.", "standard_errors": "Rough allowances for tied endings, a field in a slab, charge in r²SCAN's bands or a semimetal's gap on the k-mesh. They aren't statistical, and leave out the method's own error."}, "search": ["the learned potential PET-MAD, with D3's dispersion, relaxed 32 placings, and has a work of separation of 1.54 J/m² for this one", "GeTe ends, before relaxing and in one cell of its face, in GeTe, GeTe at 2.1 Å", "Ni₃P ends, before relaxing and in one cell of its face, in Ni₂, NiP at 0.4 Å, P at 1.0 Å, Ni at 1.3 Å"], "other_endings": [], "bonding": "shortest distance across 2.28 Å (Ni–Ge, the film's atom first); contacts within 1.17 times their covalent radii and 0.7 Å of both atoms' shortest: Ni–Ge 11.6 per nm² at 2.28–2.77 Å, Ni–Te 7.7 per nm² at 2.52–2.82 Å", "structure": {"cell_A": [[4.32, 0.0, 0.0], [0.562, 12.004, 0.0], [0.0, 0.0, 48.0]], "symbols": "Ge Te Ge Te Ge Te Ge Te Ge Te Ge Te Ge Te Ge Te Ge Te Ge Te Ge Te Ge Te Ge Te Ge Te Ge Te Ge Te Ge Te Ge Te Ge Te Ge Te Ge Te Ge Te Ni Ni P Ni P Ni Ni Ni Ni Ni Ni P Ni P Ni Ni Ni Ni P Ni P Ni Ni Ni Ni Ni Ni P Ni P Ni Ni Ni Ni P Ni P Ni Ni Ni Ni Ni Ni P Ni P Ni Ni Ni Ni P Ni P Ni Ni Ni Ni Ni Ni P Ni P Ni Ni", "substrate_atoms": 44, "positions_from_the_learned_potential_A": [[4.3, 6.07, 7.16], [4.1, 2.76, 6.89], [2.08, 2.94, 8.77], [2.08, 5.78, 8.97], [4.51, 6.08, 11.24], [4.14, 2.79, 11.16], [2.28, 2.99, 13.22], [2.13, 5.79, 13.22], [4.58, 5.99, 15.31], [4.15, 2.79, 15.31], [2.28, 2.99, 17.4], [2.13, 5.79, 17.4], [4.58, 5.99, 19.49], [4.15, 2.79, 19.49], [2.28, 2.99, 21.58], [2.13, 5.79, 21.58], [4.42, 6.01, 23.83], [4.17, 2.83, 23.61], [2.14, 3.15, 25.65], [2.17, 5.86, 25.71], [4.01, 6.02, 28.65], [4.12, 3.02, 27.57], [4.02, 0.07, 7.16], [4.39, 8.76, 6.89], [2.36, 8.94, 8.77], [2.36, 11.78, 8.97], [4.23, 0.08, 11.24], [4.42, 8.8, 11.16], [2.56, 8.99, 13.22], [2.41, 11.8, 13.22], [4.86, 11.99, 15.31], [4.43, 8.8, 15.31], [2.56, 8.99, 17.4], [2.41, 11.8, 17.4], [4.86, 11.99, 19.49], [4.43, 8.8, 19.49], [2.56, 8.99, 21.58], [2.41, 11.8, 21.58], [4.3, 0.03, 23.72], [4.41, 8.81, 23.68], [2.47, 9.05, 25.84], [2.43, 11.85, 25.95], [4.2, 0.34, 27.87], [4.5, 8.66, 27.67], [0.9, 7.64, 41.11], [4.13, 5.34, 40.98], [3.02, 7.09, 40.94], [0.84, 3.2, 40.7], [2.96, 3.67, 40.34], [1.88, 5.51, 39.93], [2.01, 7.98, 38.97], [4.18, 6.81, 38.93], [4.04, 4.49, 38.51], [1.84, 3.33, 38.39], [1.89, 5.85, 37.54], [3.2, 7.65, 37.22], [1.06, 8.02, 36.57], [2.88, 4.21, 36.61], [4.13, 5.94, 36.26], [0.69, 3.61, 36.21], [3.01, 7.63, 34.85], [1.93, 5.34, 34.9], [0.83, 7.11, 34.48], [3.05, 3.28, 34.47], [0.85, 3.65, 33.92], [4.04, 5.49, 33.58], [4.2, 8.0, 32.66], [2.05, 6.84, 32.62], [1.97, 4.55, 32.28], [4.02, 3.33, 32.07], [4.08, 5.89, 31.17], [1.1, 7.67, 30.84], [3.24, 8.11, 30.1], [0.93, 4.18, 30.43], [1.93, 5.95, 29.82], [3.03, 3.66, 29.81], [2.78, 1.64, 41.11], [2.25, 11.34, 40.98], [0.58, 1.09, 40.94], [3.28, 9.2, 40.7], [1.08, 9.67, 40.34], [4.32, 11.52, 39.93], [3.89, 1.98, 38.97], [1.74, 0.81, 38.93], [2.17, 10.49, 38.51], [4.28, 9.34, 38.39], [4.33, 11.85, 37.54], [0.76, 1.65, 37.22], [2.94, 2.02, 36.57], [1.0, 10.21, 36.61], [2.25, 11.94, 36.26], [3.14, 9.61, 36.21], [0.56, 1.61, 34.85], [4.36, 11.33, 34.89], [2.71, 1.1, 34.46], [1.17, 9.28, 34.46], [3.29, 9.66, 33.89], [2.13, 11.49, 33.58], [1.76, 2.01, 32.67], [3.91, 0.83, 32.58], [4.34, 10.52, 32.19], [2.11, 9.35, 32.06], [2.17, 11.94, 31.21], [2.91, 1.7, 30.79], [0.79, 2.09, 30.1], [3.12, 10.26, 30.3], [4.41, 11.93, 30.06], [0.99, 9.63, 29.86]], "relaxed_positions_A": [[4.3, 6.07, 7.16], [4.1, 2.76, 6.89], [2.08, 2.94, 8.77], [2.08, 5.78, 8.97], [4.51, 6.08, 11.24], [4.14, 2.79, 11.16], [2.28, 2.99, 13.22], [2.13, 5.79, 13.22], [4.58, 5.99, 15.31], [4.15, 2.79, 15.31], [2.28, 2.99, 17.4], [2.13, 5.79, 17.4], [4.58, 5.99, 19.49], [4.15, 2.79, 19.49], [2.28, 2.99, 21.58], [2.13, 5.79, 21.58], [4.45, 6.01, 23.8], [4.18, 2.8, 23.62], [2.17, 3.16, 25.63], [2.15, 5.86, 25.72], [3.98, 6.03, 28.68], [4.13, 2.98, 27.58], [4.02, 0.07, 7.16], [4.39, 8.76, 6.89], [2.36, 8.94, 8.77], [2.36, 11.78, 8.97], [4.23, 0.08, 11.24], [4.42, 8.8, 11.16], [2.56, 8.99, 13.22], [2.41, 11.8, 13.22], [4.86, 11.99, 15.31], [4.43, 8.8, 15.31], [2.56, 8.99, 17.4], [2.41, 11.8, 17.4], [4.86, 11.99, 19.49], [4.43, 8.8, 19.49], [2.56, 8.99, 21.58], [2.41, 11.8, 21.58], [4.28, 0.03, 23.67], [4.42, 8.82, 23.68], [2.5, 9.05, 25.8], [2.41, 11.87, 25.91], [4.12, 0.3, 27.81], [4.52, 8.63, 27.68], [0.91, 7.64, 41.13], [4.15, 5.33, 41.01], [3.03, 7.09, 40.97], [0.86, 3.19, 40.72], [2.98, 3.66, 40.37], [1.9, 5.51, 39.95], [2.03, 7.97, 39.0], [4.19, 6.8, 38.96], [4.06, 4.48, 38.54], [1.86, 3.33, 38.42], [1.91, 5.85, 37.57], [3.21, 7.64, 37.24], [1.08, 8.01, 36.59], [2.89, 4.2, 36.64], [4.14, 5.93, 36.29], [0.71, 3.61, 36.24], [3.03, 7.62, 34.87], [1.95, 5.32, 34.91], [0.85, 7.09, 34.49], [3.05, 3.25, 34.47], [0.85, 3.65, 33.92], [4.04, 5.49, 33.59], [4.2, 7.99, 32.67], [2.06, 6.84, 32.62], [1.97, 4.54, 32.29], [4.01, 3.34, 32.06], [4.07, 5.91, 31.18], [1.09, 7.68, 30.84], [3.23, 8.11, 30.07], [0.92, 4.18, 30.44], [1.91, 5.96, 29.84], [3.04, 3.67, 29.8], [2.79, 1.64, 41.13], [2.27, 11.33, 41.01], [0.59, 1.09, 40.97], [3.3, 9.19, 40.72], [1.1, 9.66, 40.37], [4.34, 11.51, 39.95], [3.91, 1.97, 39.0], [1.75, 0.8, 38.96], [2.18, 10.48, 38.54], [4.3, 9.33, 38.42], [4.35, 11.85, 37.57], [0.77, 1.64, 37.24], [2.96, 2.01, 36.59], [1.01, 10.2, 36.64], [2.27, 11.94, 36.29], [3.15, 9.61, 36.24], [0.57, 1.6, 34.86], [4.37, 11.32, 34.9], [2.72, 1.08, 34.47], [1.19, 9.26, 34.46], [3.3, 9.66, 33.89], [2.14, 11.49, 33.57], [1.75, 2.0, 32.67], [3.91, 0.83, 32.57], [4.33, 10.52, 32.17], [2.11, 9.34, 32.04], [2.16, 11.94, 31.2], [2.89, 1.71, 30.78], [0.79, 2.09, 30.07], [3.12, 10.26, 30.28], [4.41, 11.94, 30.04], [0.99, 9.63, 29.86]], "largest_force_eV_per_A": 0.011}, "notes_on_the_results": {"warnings": ["The Fermi level has reached r²SCAN's own valence band, whose carriers hold it back, so the barriers are less sure. The edges are read just behind the relaxed atoms.", "A negative barrier's size isn't reliable, since the edges were corrected after the charge had settled, and the k-mesh misses the band's extremum. It means that there is little or no barrier, and that the other is about the gap.", "The comparison with measurements had no search of the whole zone, and took every spin–orbit shift from r²SCAN, so it doesn't test how the edges of GeTe are found here."]}, "run_times": ["structure search with the learned potential PET-MAD and D3 (108 atoms): 234 s on 16 vCPUs (AMD EPYC).", "r²SCAN+rVV10 potentials and edges of a bulk crystal in our DFT code (2 atoms): 11 s on 16 vCPUs (AMD EPYC).", "HSE06 band edges of a bulk crystal in our DFT code (2 atoms): 11 s on 16 vCPUs (AMD EPYC).", "r²SCAN+rVV10 relaxation of a slab in our DFT code, 3 runs (44 to 108 atoms): 89 to 389 s each on 16 vCPUs (AMD EPYC).", "r²SCAN+rVV10 single point of a slab in our DFT code, 3 runs (44 to 108 atoms): 53 to 345 s each on 16 vCPUs (AMD EPYC).", "HSE06 band edges of GeTe, at listed points and over the zone, in our DFT code (2 atoms): 11 s on 16 vCPUs (AMD EPYC).", "HSE06 band edges of GeTe over the zone, without and with spin–orbit coupling, each started from r²SCAN, in our DFT code (2 atoms): 110 s on 16 vCPUs (Intel Xeon)."]}